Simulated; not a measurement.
{"formula": "Ra2CuWO6", "space_group": "I4/mmm", "property": "magnetic ground state among collinear orders", "method": {"name": "r²SCAN", "program": "dft", "known_error": "On insulators without a U in our tests, it told rightly whether a magnet has a net moment or is an antiferromagnet in 124 of 135, missed measured ordered moments by 0.4 μB on average, and gave an order to 9 of 22 that really have none."}, "notes": ["The moments are spins alone, and a site's is that within a sphere whose radius is about 0.4 of its atom's shortest bond.", "A label such as O2 counts that element's sites, in the structure's order.", "The values with spin–orbit coupling rest on a further run, with no atom moved and the spins started along c. All the others leave it out.", "Nearly all the compounds of Ra from which the hull is built are copies of like elements' compounds, so a missing competing phase is likelier than usual."], "caution": "Some of these results are doubtful; see the notes after them.", "structure": {"cell": {"a": 5.584, "c": 9.117}, "sites": [["Ra", "4d", 0, 0.5, 0.25], ["Cu", "2a", 0, 0, 0], ["W", "2b", 0, 0, 0.5], ["O", "4e", 0, 0, 0.2905], ["O", "8h", 0.2538, 0.2538, 0]], "relaxed_in": "r²SCAN", "starting_structure": "a guess, made by putting other elements into another crystal's structure, with its cell estimated from like compounds, by learned potentials and a fit to DFT's volumes"}, "values": {"magnetic_order": "antiferromagnetic", "kind_of_order_is_decided_in_this_method": true, "net_moment_μB_per_formula_unit": 0.0, "site_moments_μB": {"Cu": [0.67, -0.67], "O2": [0.06, -0.06]}, "with_spin_orbit": {"sizes_of_spin_moments_μB": {"Cu": 0.66}}, "without_it_on_the_same_k_points": {"sizes_of_spin_moments_μB": {"Cu": 0.67}}, "list_of_orders": [{"order": "the ground state's order (spins opposed in half of the Cu–Cu pairs at 5.58 Å and half at 6.03 Å)", "energy_meV_per_magnetic_atom": -36}, {"order": "spins opposed in all of the Cu–Cu pairs at 5.58 Å and half at 6.03 Å", "energy_meV_per_magnetic_atom": -0.2}, {"order": "parallel spins", "energy_meV_per_magnetic_atom": 0}, {"order": "spins opposed in none of the Cu–Cu pairs at 5.58 Å and all at 6.03 Å", "energy_meV_per_magnetic_atom": 0.1}]}, "ground_state": {"method": "r²SCAN", "program": "dft", "energy_above_hull_meV_per_atom": 29}, "notes_on_the_results": {"notes": ["By their coarse meshes of k-points, the list's energies can be several meV off.", "Spins are opposed in half of the Cu–Cu pairs at 5.58 Å and in half at 6.03 Å. The spins form alternating (101) layers, 4.8 Å apart.", "This is the lowest state found from nine collinear starts. The list's distances and energies, per Cu, are from rougher runs with fewer k-points, on the structure relaxed from parallel spins. With the full k-points, and relaxed only where that promised a gain, this state lies 36 meV per Cu below parallel spins. Relaxing this order promised next to no gain, so its structure is the one to which the parallel start relaxed. The list leaves out the state without moments, which lies at +294.", "Without a U, the gap in r²SCAN of a compound with moments on an open d shell can be several times too narrow."]}}